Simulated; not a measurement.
{"series": "Reactions with AlCl3 in the gas: exchange of ligands, by its Al–Cl, at a precursor's dmap", "what_changes": "the precursor, which may be a fragment of one or the product of its earlier exchanges, and may never have been made", "about": "These values are gathered from the members' own records, and the series may have further members that aren't given here. A pair of members is compared in the methods that have both. The methods disagree on it if two put it in opposite orders, each by more than any stated margin, and it's otherwise too close to tell if one is within that margin. Signs are counted likewise. A percentage is null where the mean size is within the margin. Agreement between methods doesn't show that they're right.", "quantities": [{"quantity": "the reaction's enthalpy at 298 K, in kJ/mol", "methods_and_checks": ["Single points in def2-TZVPD in PySCF, on ωB97X-D3(BJ) structures (or in a few cases ωB97X-V's) that the learned potential OrbMol-v2 proposed, with harmonic thermal terms. Each is one reaction of free molecules in the gas, which was listed by rule, and the pair may react faster in another way. Against measurements on small molecules, ωB97M-V missed three of our five marks. Its reaction enthalpies are off by 7 kJ/mol on average (8%) in 27 cases with no transition metal, which passed, and by 20 (24%) in 14 with one, which missed. Its 16 rates of abstraction are off threefold on average, which passed. Its 12 other rates are off twentyfold, and their changes between like cases by 106%, which missed. The worst are its only two of transition metals: Ti(NMe2)4 with NH3 is ten million times too slow, for no known reason, and Fe(CO)4 with H2, which changes spin, 20,000 times too fast. Its 20 activation energies are off by 7 kJ/mol (42%), which missed. In that order CCSD(T), which lacks that Ti case, is off by 6%, 16%, elevenfold, eightfold and 21%. Four more cases have no calculated rate. Nearly all the rates are of silanes and germanes, and none is of Mo, W, Ru, Rh or Ir, nor of an exchange between centres, a silylation, an addition to an oxo or a transfer of O."], "members": [{"member": "Cu(dmap)2 + AlCl3 → Cu(dmap)Cl + Al(dmap)Cl2 (dmap is 1-dimethylamino-2-propoxide, C5H12NO)", "note": "Its own record has doubts.", "ωB97M-V": -124.0, "PW6B95-D3(BJ)": -128.0, "PBE0-D3(BJ)": -127.1, "r²SCAN-D4": -118.7}, {"member": "Ni(dmap)2 + AlCl3 → Ni(dmap)Cl + Al(dmap)Cl2 (dmap is 1-dimethylamino-2-propoxide, C5H12NO) (Ni(dmap)Cl as a triplet)", "note": "Its own record has doubts.", "ωB97M-V": -116.7, "PW6B95-D3(BJ)": -120.4, "PBE0-D3(BJ)": -127.1, "r²SCAN-D4": -103.5}], "agreement": {"margin": 4.0, "all methods": {"on_each_member's_sign": {"agree": 2, "disagree": 0}, "on_each_pair's_order": {"agree": 0, "disagree": 0, "too_close_to_tell": 1}}, "PW6B95-D3(BJ) against ωB97M-V": {"on_each_member's_sign": {"agree": 2, "disagree": 0}, "on_each_pair's_order": {"agree": 1, "disagree": 0}, "mean_difference": -3.85, "mean_absolute_difference_as_percent_of_the_mean_size": 3.2, "mean_absolute_difference_in_changes_between_members_as_percent_of_their_mean_size": 4.1}, "PBE0-D3(BJ) against ωB97M-V": {"on_each_member's_sign": {"agree": 2, "disagree": 0}, "on_each_pair's_order": {"agree": 0, "disagree": 0, "too_close_to_tell": 1}, "mean_difference": -6.75, "mean_absolute_difference_as_percent_of_the_mean_size": 5.6, "mean_absolute_difference_in_changes_between_members_as_percent_of_their_mean_size": 100.0}, "r²SCAN-D4 against ωB97M-V": {"on_each_member's_sign": {"agree": 2, "disagree": 0}, "on_each_pair's_order": {"agree": 1, "disagree": 0}, "mean_difference": 9.25, "mean_absolute_difference_as_percent_of_the_mean_size": 7.7, "mean_absolute_difference_in_changes_between_members_as_percent_of_their_mean_size": 108.2}}}]}